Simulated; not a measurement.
{"material": "amorphous Si₇₆Sc₁₉Ti₅ oxide", "family": "silicate, aluminate and oxynitride glasses", "design": {"Al": 0, "Mg": 0, "Sr": 0, "La": 0, "Y": 0, "Sc": 19, "Ta": 0, "Ti": 5, "nitrogen": 0}, "nominal_atomic_percent": {"Si": 26.16, "Sc": 6.54, "Ti": 1.72, "O": 65.58}, "method": "One small cell of this glass, which a learned potential quenched from the melt. r²SCAN in the DFT code relaxed the atoms without spin, in a cell whose volume the potential had set, and HSE06 was run on the result. A gap lies between a cell's highest filled and lowest empty levels at Γ, so tail and defect states count. The formation energy is from the elements' crystals and O₂ and N₂ molecules, with no correction. The quench is many orders of magnitude faster than any real melt's, and the glass has no hydrogen or pores, so a deposited film may be denser or lighter. This composition may crystallise or unmix when it is really melted.", "check_against_measurements": "None of these values has been checked against measurements.", "atoms_in_the_cell": {"O": 53, "Sc": 6, "Si": 21, "Ti": 1}, "shows_crystalline_order": false, "formation_energy_ev_per_atom": -3.041, "r2scan_gap_ev": 4.522, "hse06_gap_ev": 5.854, "relaxation": {"converged": true, "steps": 8, "energy_change_ev": -0.191, "largest_force_left_ev_per_angstrom": 0.05}, "structure_from_the_learned_potential": {"cubic_cell_side_angstrom": 10.654, "positions_angstrom": {"O": [[7.753, 10.122, 7.781], [9.858, 6.948, 7.507], [2.02, 10.304, 6.58], [6.165, 0.419, 9.384], [5.364, 8.749, 8.097], [2.505, 4.812, 0.395], [4.407, 0.491, 0.533], [1.05, 5.892, 9.166], [6.964, 2.676, 7.613], [0.792, 10.27, 4.076], [3.228, 4.499, 8.707], [5.042, 7.351, 3.702], [2.257, 4.555, 6.377], [2.448, 9.484, 0.634], [0.144, 3.957, 2.116], [6.365, 9.745, 3.658], [10.366, 8.081, 9.861], [6.898, 6.206, 0.252], [10.543, 9.664, 1.476], [8.636, 7.845, 1.245], [9.172, 5.682, 9.668], [3.708, 0.695, 8.556], [7.669, 4.873, 6.311], [2.464, 1.104, 2.133], [1.042, 3.129, 9.7], [3.72, 6.69, 7.222], [10.258, 4.173, 6.036], [8.495, 8.563, 5.899], [9.405, 6.322, 4.971], [10.065, 10.586, 6.411], [5.973, 8.339, 1.48], [2.755, 4.723, 3.357], [8.566, 4.002, 3.931], [4.009, 9.655, 2.704], [7.692, 0.463, 5.35], [3.078, 6.864, 1.873], [5.051, 2.74, 9.923], [6.673, 4.922, 8.827], [7.925, 3.64, 0.173], [5.086, 4.911, 1.699], [8.92, 9.979, 3.398], [1.389, 2.582, 4.809], [4.112, 6.946, 9.77], [10.319, 1.442, 2.556], [0.938, 2.425, 7.325], [7.252, 8.665, 9.883], [2.773, 8.84, 8.593], [0.476, 8.287, 5.696], [5.034, 4.456, 6.814], [1.169, 0.45, 8.973], [9.52, 1.778, 9.041], [0.584, 7.129, 1.304], [7.531, 1.481, 2.801]], "Sc": [[1.391, 5.465, 2.083], [2.425, 7.662, 0.174], [8.882, 2.957, 2.324], [4.692, 4.767, 10.443], [7.633, 2.09, 9.324], [1.432, 2.539, 2.893]], "Si": [[9.727, 7.515, 5.989], [4.702, 1.178, 9.779], [1.052, 3.443, 6.092], [7.167, 7.785, 0.587], [7.751, 5.082, 10.093], [1.843, 4.509, 9.625], [7.562, 0.181, 3.729], [5.33, 8.757, 2.931], [3.271, 10.522, 1.532], [6.584, 4.193, 7.3], [3.563, 5.056, 7.173], [2.407, 10.421, 8.175], [10.348, 10.506, 2.862], [8.495, 10.132, 6.34], [0.715, 9.908, 5.67], [4.055, 7.8, 8.379], [0.432, 1.906, 8.758], [6.596, 9.593, 8.758], [8.948, 4.774, 5.273], [10.15, 8.23, 0.854], [10.258, 6.675, 9.017]], "Ti": [[4.162, 5.858, 2.893]]}}, "structure_relaxed_by_dft": {"cubic_cell_side_angstrom": 10.654, "positions_angstrom": {"O": [[7.754, 10.122, 7.778], [9.946, 6.978, 7.513], [2.016, 10.341, 6.577], [6.17, 0.389, 9.384], [5.344, 8.739, 8.08], [2.507, 4.755, 0.419], [4.409, 0.489, 0.533], [1.034, 5.887, 9.238], [7.017, 2.749, 7.628], [0.817, 10.326, 4.087], [3.173, 4.473, 8.707], [5.07, 7.343, 3.675], [2.254, 4.55, 6.346], [2.478, 9.456, 0.577], [0.176, 3.953, 2.153], [6.377, 9.765, 3.605], [10.388, 8.09, 9.89], [6.961, 6.192, 0.315], [10.58, 9.674, 1.515], [8.641, 7.919, 1.26], [9.142, 5.705, 9.62], [3.705, 0.674, 8.563], [7.641, 4.927, 6.302], [2.438, 1.064, 2.091], [0.984, 3.119, 9.718], [3.72, 6.664, 7.218], [10.234, 4.171, 6.1], [8.511, 8.55, 5.927], [9.461, 6.325, 4.987], [10.05, 10.596, 6.385], [5.981, 8.356, 1.45], [2.788, 4.789, 3.377], [8.589, 4.026, 3.967], [4.003, 9.62, 2.674], [7.652, 0.445, 5.359], [3.102, 6.859, 1.839], [5.078, 2.707, 9.893], [6.616, 5.021, 8.804], [7.896, 3.632, 0.052], [5.046, 4.861, 1.649], [8.948, 10.003, 3.449], [1.346, 2.607, 4.794], [4.095, 6.948, 9.768], [10.313, 1.455, 2.556], [0.95, 2.408, 7.331], [7.248, 8.614, 9.843], [2.759, 8.823, 8.55], [0.491, 8.321, 5.666], [5.01, 4.429, 6.82], [1.17, 0.442, 8.981], [9.508, 1.733, 9.045], [0.575, 7.126, 1.351], [7.567, 1.504, 2.825]], "Sc": [[1.399, 5.464, 2.15], [2.403, 7.641, 0.172], [8.901, 2.966, 2.386], [4.626, 4.696, 10.458], [7.615, 2.062, 9.303], [1.43, 2.509, 2.89]], "Si": [[9.766, 7.535, 5.996], [4.707, 1.147, 9.772], [1.034, 3.44, 6.093], [7.18, 7.786, 0.584], [7.721, 5.097, 10.046], [1.808, 4.487, 9.652], [7.568, 0.188, 3.734], [5.34, 8.75, 2.914], [3.276, 10.499, 1.516], [6.571, 4.247, 7.307], [3.539, 5.033, 7.183], [2.404, 10.415, 8.17], [10.362, 10.527, 2.888], [8.487, 10.126, 6.328], [0.721, 9.943, 5.666], [4.041, 7.777, 8.373], [0.417, 1.887, 8.758], [6.586, 9.568, 8.734], [8.954, 4.796, 5.309], [10.173, 8.247, 0.887], [10.265, 6.693, 9.036]], "Ti": [[4.181, 5.87, 2.854]]}}, "run_times": ["a learned potential's quench at 7 K/ps in LAMMPS, 4 melts to a run, 4 runs (398 to 401 atoms): 3,790 to 4,276 s each on 4 vCPUs (AMD EPYC).", "a learned potential's quench of 6 small cells in LAMMPS (81 atoms): 257 s on 4 vCPUs (AMD EPYC).", "r²SCAN relaxation, 6 runs (79 to 81 atoms): 36 to 146 s each on 16 vCPUs (AMD EPYC, Intel Xeon).", "r²SCAN single point, 6 runs (79 to 81 atoms): 6 to 16 s each on 16 vCPUs (AMD EPYC, Intel Xeon).", "HSE06 single point, 6 runs (79 to 81 atoms): 17 to 35 s each on 16 vCPUs (AMD EPYC, Intel Xeon)."]}